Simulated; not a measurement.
{"series": "Adsorption of oxidants on bare monoclinic WO₃(001)", "what_changes": "the oxidant", "about": "These values are gathered from the members' own records, and the series may have further members that aren't given here. A pair of members is compared in the methods that have both. The methods disagree on it if two put it in opposite orders, each by more than any stated margin, and it's otherwise too close to tell if one is within that margin. Signs are counted likewise. A percentage is null where the mean size is within the margin. Agreement between methods doesn't show that they're right.", "quantities": [{"quantity": "adsorption energy, in eV", "methods_and_checks": ["Plane-wave PAW DFT, with one adsorbate in a periodic slab's cell. A learned potential proposed the poses, r²SCAN+rVV10 relaxed the best, and the other functionals took its lowest structure, which they relaxed again on metals and left as it was elsewhere, so another form may be lower in them. Each value is for the lowest structure found in which the adsorbate stays whole, counted from the clean slab and the free adsorbate, and is negative for binding. A member that reacted in every start, or in effect in its lowest structure, is missing. Reactions weren't searched for and no barrier was calculated, so a member with no remark on a lower product may be only metastable too. Members can also differ in their cell, as each one's coverage shows, and unlike surfaces in their slab's thickness and in how fully they're ended."], "members": [{"member": "H2O", "note": "0.9 per nm²; O bonded to the surface's W at 2.29 Å, hydrogen-bonded", "r²SCAN+rVV10": -1.24, "rev-vdW-DF2": -1.06, "RPBE-D3": -0.81, "HSE06-D3": -1.0, "ωB97M-V": -1.17}, {"member": "O2", "note": "0.9 per nm²; O partly bonded to the surface's W at 2.72 Å; its class is unchecked against measurements", "r²SCAN+rVV10": -0.29, "rev-vdW-DF2": -0.2, "RPBE-D3": -0.12, "HSE06-D3": -0.19, "ωB97M-V": -0.25}, {"member": "O3", "note": "0.9 per nm²; O bonded to the surface's W at 2.44 Å", "r²SCAN+rVV10": -0.69, "rev-vdW-DF2": -0.5, "RPBE-D3": -0.28, "HSE06-D3": -0.42, "ωB97M-V": -0.56}], "agreement": {"margin": 0.05, "all methods": {"on_each_member's_sign": {"agree": 3, "disagree": 0}, "on_each_pair's_order": {"agree": 3, "disagree": 0}}, "rev-vdW-DF2 against r²SCAN+rVV10": {"on_each_member's_sign": {"agree": 3, "disagree": 0}, "on_each_pair's_order": {"agree": 3, "disagree": 0}, "mean_difference": 0.153, "mean_absolute_difference_as_percent_of_the_mean_size": 20.7, "mean_absolute_difference_in_changes_between_members_as_percent_of_their_mean_size": 10.5}, "RPBE-D3 against r²SCAN+rVV10": {"on_each_member's_sign": {"agree": 3, "disagree": 0}, "on_each_pair's_order": {"agree": 3, "disagree": 0}, "mean_difference": 0.337, "mean_absolute_difference_as_percent_of_the_mean_size": 45.5, "mean_absolute_difference_in_changes_between_members_as_percent_of_their_mean_size": 27.4}, "HSE06-D3 against r²SCAN+rVV10": {"on_each_member's_sign": {"agree": 3, "disagree": 0}, "on_each_pair's_order": {"agree": 3, "disagree": 0}, "mean_difference": 0.203, "mean_absolute_difference_as_percent_of_the_mean_size": 27.5, "mean_absolute_difference_in_changes_between_members_as_percent_of_their_mean_size": 17.9}, "ωB97M-V against r²SCAN+rVV10": {"on_each_member's_sign": {"agree": 3, "disagree": 0}, "on_each_pair's_order": {"agree": 3, "disagree": 0}, "mean_difference": 0.08, "mean_absolute_difference_as_percent_of_the_mean_size": 10.8, "mean_absolute_difference_in_changes_between_members_as_percent_of_their_mean_size": 9.5}}}]}